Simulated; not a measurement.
{"material": "amorphous As₃₆Si₈Se₅₆", "family": "chalcogenide glasses", "design": {"Ge": 0, "As": 36, "Sb": 0, "Si": 8, "Ga": 0, "chalcogens": {"Se": 100}}, "nominal_atomic_percent": {"As": 36, "Si": 8, "Se": 56.0}, "method": "One small cell of this glass, which a learned potential quenched from the melt. r²SCAN-D3 in the DFT code relaxed the atoms without spin, in a cell whose volume the potential had set, and HSE06 was run on the result. A gap lies between a cell's highest filled and lowest empty levels at Γ. The gap without tail states leaves about four orbitals per hundred atoms out of each band. The formation energy is from the elements' crystals, with no correction. The quench is many orders of magnitude faster than any real melt's, and the glass has no hydrogen or pores, so a deposited film may be denser or lighter. This composition may crystallise or unmix when it is really melted. In tests r²SCAN-D3 lowered the potential's resting cells by 20 to 75 meV/atom, so the potential's structures are approximate.", "check_against_measurements": "None of these values has been checked against measurements.", "atoms_in_the_cell": {"As": 28, "Se": 44, "Si": 6}, "shows_crystalline_order": false, "formation_energy_ev_per_atom": -0.11, "r2scan_gap_ev": 1.595, "r2scan_gap_without_tail_states_ev": 1.869, "hse06_gap_ev": 2.088, "hse06_gap_without_tail_states_ev": 2.399, "relaxation": {"converged": true, "steps": 43, "energy_change_ev": -3.501, "largest_force_left_ev_per_angstrom": 0.063}, "structure_from_the_learned_potential": {"cubic_cell_side_angstrom": 13.414, "positions_angstrom": {"As": [[9.704, 7.518, 11.538], [9.692, 5.514, 1.269], [8.36, 9.577, 8.599], [10.913, 7.473, 0.318], [3.738, 6.833, 2.614], [3.271, 0.49, 13.029], [1.481, 12.962, 5.939], [1.228, 6.654, 0.439], [1.851, 7.906, 3.853], [7.39, 6.381, 1.628], [1.031, 4.823, 2.377], [11.555, 2.584, 8.945], [6.18, 4.144, 12.808], [11.456, 2.668, 5.534], [8.631, 3.756, 7.84], [6.313, 12.277, 2.434], [10.525, 5.916, 3.589], [5.07, 9.094, 7.61], [6.994, 0.739, 0.934], [8.518, 6.781, 4.83], [9.997, 11.676, 1.622], [10.718, 1.146, 12.559], [12.501, 13.408, 0.522], [3.48, 3.135, 10.636], [1.327, 1.585, 2.81], [3.051, 8.429, 10.556], [3.766, 5.115, 9.176], [9.52, 10.656, 10.533]], "Se": [[12.326, 4.193, 7.134], [6.441, 4.152, 1.806], [11.256, 8.988, 10.403], [0.556, 8.44, 1.879], [4.397, 0.188, 3.166], [11.864, 11.115, 0.209], [11.205, 9.851, 4.06], [1.441, 5.627, 9.609], [4.605, 9.878, 11.737], [6.252, 3.016, 5.052], [7.636, 12.963, 4.352], [12.566, 6.007, 12.788], [2.588, 11.875, 0.803], [2.86, 9.57, 8.43], [4.735, 8.975, 2.059], [3.801, 4.487, 12.601], [13.112, 9.271, 6.88], [5.031, 6.559, 4.661], [11.371, 0.226, 10.541], [12.834, 3.044, 2.302], [1.281, 11.507, 3.959], [9.886, 1.654, 7.276], [3.347, 3.855, 7.171], [8.818, 12.915, 13.149], [12.492, 12.81, 6.313], [2.474, 13.0, 10.926], [7.916, 9.045, 4.102], [5.6, 0.083, 12.51], [8.245, 9.355, 12.102], [9.685, 10.973, 7.155], [0.883, 5.824, 4.575], [6.619, 2.922, 8.905], [4.682, 10.267, 5.512], [9.673, 3.807, 4.353], [4.838, 0.367, 6.899], [1.088, 9.514, 11.535], [10.019, 7.187, 6.717], [9.829, 3.954, 9.902], [1.45, 1.853, 5.196], [6.364, 10.885, 8.642], [1.085, 3.496, 10.549], [11.183, 0.147, 2.533], [2.927, 3.367, 2.46], [6.788, 6.472, 12.711]], "Si": [[2.68, 11.045, 12.098], [5.791, 0.793, 4.867], [10.905, 9.239, 6.256], [5.642, 8.706, 4.148], [12.92, 10.849, 5.222], [5.271, 2.609, 7.079]]}}, "structure_relaxed_by_dft": {"cubic_cell_side_angstrom": 13.414, "positions_angstrom": {"As": [[9.685, 6.865, 11.331], [9.318, 4.888, 0.937], [8.882, 9.077, 7.971], [10.545, 6.927, 0.275], [3.903, 6.95, 2.291], [3.363, 0.899, 0.235], [1.387, 0.67, 7.131], [0.943, 6.129, 0.793], [2.069, 8.096, 3.508], [7.065, 5.798, 1.312], [0.181, 4.875, 2.807], [11.55, 1.782, 9.217], [5.858, 3.754, 12.267], [10.438, 1.792, 5.135], [9.325, 3.643, 8.096], [6.251, 13.309, 2.86], [10.086, 4.873, 3.266], [5.573, 8.846, 7.246], [7.234, 1.585, 1.26], [8.983, 6.673, 4.716], [8.959, 10.824, 0.376], [10.213, 0.687, 12.551], [11.463, 12.833, 0.942], [3.052, 3.775, 10.126], [0.734, 1.287, 3.534], [3.844, 8.986, 10.624], [3.686, 5.957, 9.165], [10.16, 9.934, 9.974]], "Se": [[11.174, 3.712, 6.403], [5.898, 3.61, 1.656], [11.568, 7.992, 10.295], [0.499, 8.294, 1.724], [4.426, 1.154, 3.831], [11.305, 10.592, 0.009], [12.521, 10.785, 4.053], [1.384, 6.68, 9.363], [5.103, 10.846, 11.556], [6.64, 3.484, 6.048], [7.49, 13.401, 4.96], [12.411, 5.597, 12.916], [2.854, 12.015, 1.019], [3.477, 9.544, 8.263], [5.154, 8.952, 1.669], [3.499, 4.01, 12.513], [13.193, 9.494, 7.218], [5.204, 6.505, 4.304], [11.978, 0.262, 10.999], [11.845, 1.947, 3.167], [2.245, 12.185, 5.866], [9.298, 1.252, 8.409], [3.411, 4.561, 7.195], [8.566, 12.459, 12.004], [12.525, 13.229, 6.919], [2.652, 0.307, 11.424], [8.361, 8.416, 3.171], [5.719, 0.665, 12.989], [8.454, 8.964, 11.406], [9.655, 10.559, 6.216], [1.466, 5.978, 4.508], [6.285, 4.051, 9.615], [5.359, 10.099, 5.162], [8.781, 2.915, 3.699], [4.806, 0.983, 7.622], [1.746, 9.95, 11.347], [11.314, 7.228, 5.128], [10.634, 3.843, 10.145], [1.391, 2.455, 5.523], [6.95, 10.397, 8.442], [0.737, 4.494, 10.08], [9.472, 12.438, 2.204], [1.544, 3.012, 2.056], [6.515, 6.137, 12.411]], "Si": [[3.059, 11.604, 12.215], [5.838, 1.389, 5.614], [11.518, 9.429, 5.632], [6.104, 8.514, 3.694], [0.127, 11.402, 6.003], [5.19, 3.252, 7.807]]}}, "run_times": ["a learned potential's quench at 0.5 K/ps in LAMMPS, 4 melts to a run, 4 runs (400 atoms): 5,688 to 6,184 s each on 4 vCPUs (AMD EPYC).", "a learned potential's quench of 6 small cells in LAMMPS (78 atoms): 211 s on 4 vCPUs (AMD EPYC).", "r²SCAN-D3 relaxation, 6 runs (78 to 83 atoms): 204 to 625 s each on 16 vCPUs (AMD EPYC).", "r²SCAN-D3 single point, 6 runs (78 to 83 atoms): 16 to 50 s each on 16 vCPUs (AMD EPYC, Intel Xeon).", "HSE06 single point, 6 runs (78 to 83 atoms): 30 to 94 s each on 16 vCPUs (AMD EPYC, Intel Xeon)."]}